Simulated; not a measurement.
{"property": "how strain changes a point defect's energies", "host": "α-quartz", "formula": "SiO2", "defect": "Bi on a site of Si", "symbol": "Bi_Si", "method": "Plane-wave PAW DFT, in a supercell of 144 sites with one k-point away from Γ, Gaussian smearing of 0.01 eV and no symmetry, at 0 K and without vibrations, dispersion or spin–orbit coupling. Each charge starts from its own lowest site, structure and spin, which a search of many sites, rebonded shapes and random moves had found in r²SCAN and HSE06, without strain. HSE06 relaxed the atoms to 0.005 eV/Å without strain, and to 0.01 at each strain of the series. DD-r²SCAN and r²SCAN each moved the atoms again, without strain. Each method has its own lattice and elastic constants, and its cutoff's middle is 510 eV in HSE06, 570 eV in DD-r²SCAN and 570 eV in r²SCAN. DD-r²SCAN is a dielectric-dependent global hybrid on r²SCAN, whose 41.7% of exact exchange is the inverse of r²SCAN's optical permittivity. G₀W₀ gives only the slope of the host's gap, on r²SCAN's orbitals and lattice and among 4×4×2 k-points, and warned that its gap or screening isn't converged. Each relaxed cell was searched for lower electronic states, with an open shell's net spin held. A strained one starts from the unstrained structure and magnetic order, so another form may come lower under strain. Dipoles come from the stress less the perfect supercell's, averaged over the defect's own symmetry. Charged formation energies have Kumagai and Oba's correction, with r²SCAN's static permittivity and its slope in the strain. Their dipoles take the band edge's own slope, in place of the program's estimated offset.", "known_error": "Against measurements, and as a share of their mean size, HSE06 missed the volumes of 12 dopants in Si, Ge, GaAs and diamond by 20% on average, the pressure shifts of 16 levels in Si, Ge, GaAs and InP by 19%, and the traceless dipoles of 6 defects in Si and diamond by 26%, with every clear sign right. Most of those levels' shifts are largely the band's own. No other host was checked, and so no oxide or nitride.", "definitions": "Strain and stress are positive in tension. The conventional cell's a lies along x and its b in the plane of x and y, and tensors are listed as xx, yy, zz, yz, xz and xy. The elastic dipole is minus the formation energy's slope in the strain, with the atoms' chemical potentials fixed. The relaxation volume is that energy's slope in the pressure, where 1 Å³ is 6.24 meV/GPa. It's the crystal's change of volume at a fixed number of sites. An atom's listed neighbours are only its nearest, and may leave out bonds that are over about a tenth longer. A charged defect's values depend on where its electrons go, and have the Fermi level tied to the valence band's top unless they name the conduction band. Where a strain splits either edge, dipoles and slopes take its mean, while the series takes the highest valence state and the lowest conduction one. Under biaxial strain the crystal is a film on the named plane with a free face, and under uniaxial stress a bar along the named direction with free sides, both by linear elasticity. Slopes are for the printed orientation under each equivalent plane or direction. The series takes at each sign the one that lowers the energy most, as if the defect could turn. Each charge is oriented and turned by itself, so the difference of two charges' printed slopes needn't be a level's. The values hold only for the printed form and its copies under the host's symmetry. Any form on an unlike site or along an unlike bond wasn't strained, though it can lie close in energy and have slopes of the other sign.", "notes": ["In this host relaxation volumes, and the slopes that follow from them, can depend on the supercell's size. In r²SCAN a larger supercell changed 5 of 14 tested states' relaxation volumes in this host by 12 to 26%.", "A charged state's volume from the pressure series' energies is rough in this host. A level that involves a strongly relaxed state can depend on the cell. ", "At the charge -1: The search had doubts of its own about this state, such as a rearranged host or a poor fit to a point charge.", "All the methods share a supercell and k-point that needn't have the host's symmetry. Where an unpaired electron has nearly equal orbitals to choose from, that can pick one or turn the dipole.", "The series has no value for the charge 0 at a biaxial strain of +2%, since the whole supercell distorted, so the strained host may not be stable around it."], "host_crystal": {"space_group": "P3_221", "a_b_c_Å": {"HSE06": [4.982, 4.982, 5.467], "DD-r²SCAN": [4.904, 4.904, 5.392], "r²SCAN": [4.919, 4.919, 5.416]}, "volume_per_atom_Å3": {"HSE06": 13.06, "DD-r²SCAN": 12.48, "r²SCAN": 12.61}, "bulk_modulus_GPa": {"HSE06": 32, "DD-r²SCAN": 36, "r²SCAN": 38}, "elastic_constants_in_HSE06_GPa": {"C11": 87, "C12": -3, "C13": 7, "C14": 20, "C24": -20, "C33": 94, "C44": 55, "C56": 20, "C66": 45}, "band_gap_eV": {"HSE06": 7.7, "DD-r²SCAN": 10.63, "r²SCAN": 6.61}, "gap_under_pressure_meV_per_GPa": {"HSE06": 105.0, "DD-r²SCAN": 129.0, "r²SCAN": 93.1, "G₀W₀": 77.2}, "dipole_to_add_per_unit_charge_for_the_conduction_band_in_HSE06_eV": [3.5, 3.5, 3.0, 0.0, 0.0, 0.0]}, "states": [{"charge": 1, "net_spin_μB": 0, "structure_in_HSE06": {"point_group_within_0.1_Å": "2", "in_words": "One Bi has 4 O at 1.95 to 1.96 Å, and lies on a site of Si, which in the perfect crystal has 4 neighbours at a mean 1.61 Å. The host's other largest moves are O by 0.45 Å, O by 0.44 Å, O by 0.36 Å and O by 0.34 Å.", "nearest_atoms_Å": ["Bi 0.00 0.00 0.00", "O -0.59 1.73 -0.69", "O 1.80 0.38 0.65", "O -0.05 -1.36 -1.40", "O -1.13 -0.70 1.43"]}, "Bader_charges_and_volumes_in_HSE06": "Bi +2.69 e and 16.0 Å³; the perfect host's O -1.68 e and 18.2 Å³; the perfect host's Si +3.35 e and 2.7 Å³", "elastic_dipole_eV": {"HSE06": [1.8, -0.8, 1.4, 0.4, -0.8, -2.2], "DD-r²SCAN": [2.0, -0.8, 2.1, 0.4, -0.6, -2.5], "r²SCAN": [2.6, -0.1, 3.1, 0.3, -0.6, -2.3]}, "relaxation_volume_Å3": {"HSE06": 3.8, "DD-r²SCAN": 4.5, "r²SCAN": 7.3}, "relaxation_volume_with_the_Fermi_level_at_the_conduction_band_Å3": {"HSE06": 20.7, "DD-r²SCAN": 25.2, "r²SCAN": 22.2}, "slopes_of_the_formation_energy": {"meV_per_%_of_biaxial_strain": {"(0 0 1)": {"HSE06": -8, "DD-r²SCAN": -9, "r²SCAN": -18}}, "meV_per_%_of_strain_under_uniaxial_stress": {"[1 0 0], [0 1 0]": {"HSE06": -16, "DD-r²SCAN": -19, "r²SCAN": -22}, "[1 1 0]": {"HSE06": 19, "DD-r²SCAN": 26, "r²SCAN": 22}}}}, {"charge": 0, "net_spin_μB": 1, "structure_in_HSE06": {"point_group_within_0.04_Å": "1", "in_words": "One Bi has 4 O at 2.02 to 2.12 Å, and lies 0.29 Å from a site of Si, which in the perfect crystal has 4 neighbours at a mean 1.61 Å. One O lies between the sites, with 1 Si at 1.62 Å and 1 Bi at 2.07 Å. A site of O, which in the perfect crystal has 2 neighbours at a mean 1.61 Å, is empty, with 1 Bi at 1.41 Å and 1 Si at 1.92 Å from its middle. The host's other largest moves are O by 0.62 Å, O by 0.55 Å, O by 0.50 Å and O by 0.40 Å. The largest moments, in μB, are 0.29 on O, 0.24 on O, 0.22 on Bi and 0.10 on O.", "nearest_atoms_Å": ["O 0.01 0.77 -0.51", "Bi 0.17 -0.91 0.68", "Si -1.28 1.10 -1.42", "O 0.30 -2.37 -0.71", "O 2.13 -0.75 1.17", "O -0.93 -1.99 2.14", "O -0.66 1.79 -2.74", "O -3.11 -2.70 3.22"]}, "Bader_charges_and_volumes_in_HSE06": "Bi +2.28 e and 18.9 Å³; O -1.37 e and 17.5 Å³", "elastic_dipole_eV": {"HSE06": [4.9, 2.8, 5.4, -2.5, -0.6, -3.4], "DD-r²SCAN": [4.4, 3.4, 6.5, -4.0, -1.0, -3.3], "r²SCAN": [6.1, 3.3, 6.3, -3.2, -1.1, -3.5]}, "relaxation_volume_Å3": {"HSE06": 21.4, "DD-r²SCAN": 20.6, "r²SCAN": 21.5}, "slopes_of_the_formation_energy": {"meV_per_%_of_biaxial_strain": {"(0 0 1)": {"HSE06": -68, "DD-r²SCAN": -68, "r²SCAN": -79}}, "meV_per_%_of_strain_under_uniaxial_stress": {"[1 0 0]": {"HSE06": -53, "DD-r²SCAN": -51, "r²SCAN": -60}, "[1 1 0]": {"HSE06": 6, "DD-r²SCAN": 11, "r²SCAN": 13}, "[0 1 0]": {"HSE06": -51, "DD-r²SCAN": -46, "r²SCAN": -51}}}}, {"charge": -1, "net_spin_μB": 0, "structure_in_HSE06": {"point_group_within_0.1_Å": "1", "in_words": "One Bi has 4 O at 2.08 to 2.17 Å, and lies 0.63 Å from a site of Si, which in the perfect crystal has 4 neighbours at a mean 1.61 Å. One O lies between the sites, with 2 Si at 1.61 to 1.62 Å. One O lies between the sites, with 1 Si at 1.56 Å and 1 Bi at 2.15 Å. A site of O, which in the perfect crystal has 2 neighbours at a mean 1.61 Å, is empty, with 1 Si at 1.41 Å and 1 Si at 1.71 Å from its middle. A site of O, which in the perfect crystal has 2 neighbours at a mean 1.61 Å, is empty, with 1 Bi at 1.28 Å and 1 Si at 2.08 Å from its middle. A site of O, which in the perfect crystal has 2 neighbours at a mean 1.61 Å, is empty, with 1 Bi at 1.41 Å and 1 Si at 1.98 Å from its middle. In all, the count of empty sites is 3, and that of guests and atoms off their own sites 4. The host's other largest moves are O by 0.64 Å, O by 0.59 Å, Si by 0.51 Å and O by 0.49 Å.", "nearest_atoms_Å": ["O -2.26 0.51 -2.24", "O -1.19 0.44 0.11", "Bi 0.70 -0.25 0.87", "O 2.51 -1.32 1.41", "Si -1.44 1.36 -1.12", "Si 3.27 -1.32 2.77", "Si -2.15 -0.92 -2.96", "O 0.49 -1.86 -0.43", "O -0.49 -1.23 2.28", "O 4.86 -1.35 2.40", "O -2.24 2.69 -0.59", "O 2.81 -2.55 3.71"]}, "Bader_charges_and_volumes_in_HSE06": "Bi +2.05 e and 21.8 Å³; O -1.68 e and 17.1 Å³; O -1.55 e and 17.5 Å³", "elastic_dipole_eV": {"HSE06": [10.2, 5.0, 4.5, 0.1, 0.8, -4.2], "DD-r²SCAN": [10.8, 6.3, 5.2, -0.3, 1.4, -3.4], "r²SCAN": [10.9, 6.9, 4.7, -0.8, 1.6, -2.7]}, "relaxation_volume_Å3": {"HSE06": 33.7, "DD-r²SCAN": 33.8, "r²SCAN": 32.6}, "relaxation_volume_with_the_Fermi_level_at_the_conduction_band_Å3": {"HSE06": 16.9, "DD-r²SCAN": 13.2, "r²SCAN": 17.7}, "slopes_of_the_formation_energy": {"meV_per_%_of_biaxial_strain": {"(0 0 1)": {"HSE06": -145, "DD-r²SCAN": -162, "r²SCAN": -167}}, "meV_per_%_of_strain_under_uniaxial_stress": {"[1 0 0], [0 1 0]": {"HSE06": -97, "DD-r²SCAN": -95, "r²SCAN": -92}, "[1 1 0]": {"HSE06": -16, "DD-r²SCAN": -17, "r²SCAN": -25}}}}], "levels": [{"transition": "(+1/0)", "above_the_valence_band_eV": {"HSE06": 2.04, "DD-r²SCAN": 3.82, "r²SCAN": 1.23}, "growth_of_its_distance_from_the_valence_band_meV_per_GPa": {"HSE06": 109, "DD-r²SCAN": 101, "r²SCAN": 89}, "growth_of_its_distance_from_the_conduction_band_meV_per_GPa": {"HSE06": -4, "DD-r²SCAN": 28, "r²SCAN": 4}}, {"transition": "(0/-1)", "above_the_valence_band_eV": {"HSE06": 3.23, "DD-r²SCAN": 4.88, "r²SCAN": 2.5}, "growth_of_its_distance_from_the_valence_band_meV_per_GPa": {"HSE06": 77, "DD-r²SCAN": 82, "r²SCAN": 70}, "growth_of_its_distance_from_the_conduction_band_meV_per_GPa": {"HSE06": 28, "DD-r²SCAN": 47, "r²SCAN": 23}}], "agreement_of_the_methods": "Each of the defect's volumes and slopes has 3 methods. Of the 19 that aren't close to zero, they differ on the sign of 1 (the shift of (+1/0) from the conduction band), and their range is a median 19% of the largest size. They agree on the order of the charges' volumes.", "series_in_HSE06": {"hydrostatic_pressure": {"volume_change_%": [-1.5, 0.0, 1.5], "pressure_GPa": [0.52, 0.0, -0.45], "band_gap_eV": [7.754, 7.702, 7.649], "charge_+1": {"change_in_formation_energy_meV": [14, 0, -6], "the_same_at_the_conduction_band_meV": [66, 0, -59], "mean_distance_from_Bi_to_its_4_nearest_O_Å": [1.953, 1.954, 1.955]}, "charge_0": {"change_in_formation_energy_meV": [65, 0, -60], "mean_distance_from_Bi_to_its_4_nearest_O_Å": [2.058, 2.059, 2.061]}, "charge_-1": {"change_in_formation_energy_meV": [103, 0, -100], "mean_distance_from_Bi_to_its_4_nearest_O_Å": [2.125, 2.125, 2.125]}, "(+1/0)_above_the_valence_band_eV": [2.094, 2.043, 1.988], "(0/-1)_above_the_valence_band_eV": [3.263, 3.225, 3.186]}, "biaxial_strain_on_(0 0 1)": {"strain_%": [-2.0, -1.0, 0.0, 1.0, 2.0], "stress_GPa": [-1.82, -0.88, 0.0, 0.78, 1.53], "volume_change_per_unit_strain": 1.85, "band_gap_eV": [7.834, 7.768, 7.702, 7.633, 7.55], "rise_of_the_valence_top_beyond_its_mean_slope_meV": [-1, -1, 0, 4, 21], "charge_+1": {"change_in_formation_energy_meV": [18, 8, 0, -5, 6], "the_same_at_the_conduction_band_meV": [150, 74, 0, -74, -147], "mean_distance_from_Bi_to_its_4_nearest_O_Å": [1.951, 1.952, 1.954, 1.955, 1.957]}, "charge_0": {"change_in_formation_energy_meV": [135, 67, 0, -70, null], "mean_distance_from_Bi_to_its_4_nearest_O_Å": [2.055, 2.057, 2.059, 2.061, null]}, "charge_-1": {"change_in_formation_energy_meV": [308, 150, 0, -143, -282], "mean_distance_from_Bi_to_its_4_nearest_O_Å": [2.12, 2.122, 2.125, 2.128, 2.131]}, "(+1/0)_above_the_valence_band_eV": [2.16, 2.101, 2.043, 1.977, null], "(0/-1)_above_the_valence_band_eV": [3.398, 3.308, 3.225, 3.153, null]}, "uniaxial_stress_along_[1 0 0]_unless_another_is_named": {"strain_%": [-1.0, 0.0, 1.0], "stress_GPa": [-0.8, 0.0, 0.8], "volume_change_per_unit_strain": 0.89, "band_gap_eV": [7.733, 7.702, 7.657], "rise_of_the_valence_top_beyond_its_mean_slope_meV": [0, 0, 13], "charge_+1": {"direction": ["[1 1 0]", null, "[1 0 0]"], "change_in_formation_energy_meV": [-21, 0, -4], "the_same_at_the_conduction_band_meV": [10, 0, -49], "mean_distance_from_Bi_to_its_4_nearest_O_Å": [1.953, 1.954, 1.954]}, "charge_0": {"direction": ["[1 1 0]", null, "[1 0 0]"], "change_in_formation_energy_meV": [-8, 0, -64], "mean_distance_from_Bi_to_its_4_nearest_O_Å": [2.059, 2.059, 2.06]}, "charge_-1": {"direction": ["[1 1 0]", null, "[1 0 0]"], "change_in_formation_energy_meV": [22, 0, -110], "mean_distance_from_Bi_to_its_4_nearest_O_Å": [2.124, 2.125, 2.127]}, "(+1/0)_above_the_valence_band_eV": [2.056, 2.043, 1.982], "(0/-1)_above_the_valence_band_eV": [3.255, 3.225, 3.18]}}, "run_times": ["HSE06 relaxation and search for lower states of the perfect supercell, in the DFT code (144 atoms): 24 s on one H200.", "HSE06 relaxation and search for lower states, in the DFT code, 3 runs (144 atoms): 24 to 28 s each on one H100.", "HSE06 relaxations and searches for lower states under strain of the perfect supercell, in the DFT code, 2 runs (144 atoms): 36 to 37 s each on one H100.", "HSE06 relaxations and searches for lower states under strain of the perfect supercell, in the DFT code, 2 runs (144 atoms): 39 to 68 s each on one H200.", "HSE06 relaxations and searches for lower states under strain, in the DFT code, 3 runs (144 atoms): 137 to 234 s each on one H100.", "DD-r²SCAN relaxation and search for lower states of the perfect supercell, in the DFT code (144 atoms): 47 s on one H200.", "DD-r²SCAN relaxation and search for lower states, in the DFT code, 3 runs (144 atoms): 42 to 51 s each on one H100.", "r²SCAN relaxation and search for lower states of the perfect supercell, in the DFT code (144 atoms): 97 s on 8 vCPUs (AMD EPYC).", "r²SCAN relaxation and search for lower states, in the DFT code, 3 runs (144 atoms): 171 to 409 s each on 8 vCPUs (Intel Xeon)."]}